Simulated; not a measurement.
{"series": "Core-level shifts of the host's atoms around a guest on a site of B next to Si on a site of B in cubic BN", "what_changes": "the guest and the charge, and with them at times the shape or the kind of site", "about": "These values are gathered from the members' own records, and the series may have further members that aren't given here. A pair of members is compared in the methods that have both. The methods disagree on it if two put it in opposite orders, each by more than any stated margin, and it's otherwise too close to tell if one is within that margin. Signs are counted likewise. A percentage is null where the mean size is within the margin. Agreement between methods doesn't show that they're right.", "quantities": [{"quantity": "the N 1s shift of any N that is bonded to H, or else of the defect's own N, or else of the one whose bonds it changes most, or if our count of bonds finds none, of the one within 5.5 Å that has the largest initial-state shift, against its own site in the perfect crystal (or, if it's on none, the mean of the sites), in eV", "methods_and_checks": ["Each is a ΔSCF shift in VASP, with a whole core hole, on r²SCAN's structure in a cell of 216 sites, and is positive for a higher binding energy. A small v is a vacancy. This method missed its lab check: r²SCAN's shifts of hosts' atoms were a mean 56% off those measured for the same bonds at surfaces, at interfaces and in films, mostly too large at charged defects and too small at neutral ones, and its shifts of guests were 89% off. That of Si–H in silicon had the wrong sign, and no metal's line was checked."], "members": [{"member": "Be_B–Si_B(0)", "note": "The N is on or near a site of its own, 1.7 Å from the nearest part of the defect, and has 2 B at 1.53 Å, 1 Si at 1.65 Å and 1 Be at 1.66 Å. Another N's initial-state shift in r²SCAN is the other way, +0.38 eV against this one's -0.68.", "r²SCAN": -0.51, "HSE06": -0.54, "PBEsol": -0.52}, {"member": "C_B–Si_B(0)", "note": "The N is on or near a site of its own, 1.5 Å from the nearest part of the defect, and has 1 C at 1.53 Å, 2 B at 1.53 Å and 1 Si at 1.70 Å. Another N's initial-state shift in r²SCAN is the other way, -2.47 eV against this one's +0.61.", "r²SCAN": 0.37, "HSE06": 0.38, "PBEsol": 0.39}, {"member": "Mg_B–Si_B(0)", "note": "The N is on or near a site of its own, 1.6 Å from the nearest part of the defect, and has 2 B at 1.51 Å, 1 Si at 1.64 Å and 1 Mg at 1.85 Å. Another N's initial-state shift in r²SCAN is the other way, +0.43 eV against this one's -1.06.", "r²SCAN": -0.82, "HSE06": -0.87, "PBEsol": -0.85}, {"member": "Si_B–Si_B(0)", "note": "The N is on or near a site of its own, 1.7 Å from the nearest part of the defect, and has 2 B at 1.48 Å and 2 Si at 1.74 Å.", "r²SCAN": -0.94, "HSE06": -1.04, "PBEsol": -0.87}], "agreement": {"margin": 0.1, "all methods": {"on_each_member's_sign": {"agree": 4, "disagree": 0}, "on_each_pair's_order": {"agree": 5, "disagree": 0, "too_close_to_tell": 1}}, "HSE06 against r²SCAN": {"on_each_member's_sign": {"agree": 4, "disagree": 0}, "on_each_pair's_order": {"agree": 6, "disagree": 0}, "mean_difference": -0.0425, "mean_absolute_difference_as_percent_of_the_mean_size": 7.2, "mean_absolute_difference_in_changes_between_members_as_percent_of_their_mean_size": 8.3}, "PBEsol against r²SCAN": {"on_each_member's_sign": {"agree": 4, "disagree": 0}, "on_each_pair's_order": {"agree": 5, "disagree": 0, "too_close_to_tell": 1}, "mean_difference": 0.0125, "mean_absolute_difference_as_percent_of_the_mean_size": 4.9, "mean_absolute_difference_in_changes_between_members_as_percent_of_their_mean_size": 7.8}}}]}